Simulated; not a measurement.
{"formula": "RaPdO3", "space_group": "P6_3/mmc", "property": "orbital make-up of the electronic states", "method": {"name": "r²SCAN, with Löwdin's projections of the states", "program": "our DFT code", "known_error": "In our tests on 61 crystals, our DFT code and VASP agreed within 0.05 eV on a centre and 1 point on a share nine times in ten, but another choice of orbitals often changes a share by 10 to 60% of itself, and typically moves a centre by 0.1 eV, or by 0.3 for an early metal's d and 0.7 for a metal's p."}, "notes": ["Our DFT code projects the states on free atoms' orbitals, made orthogonal by Löwdin's method, and our own script averages over energy, so counts and shares are approximate.", "A shell's centre is the mean energy of the middle 80% of its filled states, over all its element's atoms, and its marks are the means around their 10% and 90% points. Its count includes its share of the bonds, so a formally empty shell has one too.", "What a shell has below the lowest energy that is counted, as in the 2s bands of N, O and F, is left out, so its count can be short.", "Energies are from the valence-band top, and states are counted down to −12 eV. A shell may have gaps between its marks, so its centre is a mean and needn't be a level. Weight in a distant band can pull a mark far out, and the centre too.", "The shares of the highest filled and the lowest empty state are means over any states that are degenerate with them. Those within 0.3 eV can differ, since a flatter band nearby can outweigh that state.", "The rest of the states lies in shells that aren't named, such as most elements' outer s, or in no orbital, as between the atoms. Most metals' empty p shells aren't projected on, so their neighbours' counts and shares take in part of that weight.", "The empty d shell of Ra is projected on for the shares, and not for the counts.", "The d shell of Ra is wide enough to take in part of the neighbours' states, so its weight in the filled states can be too high.", "The values leave out spin–orbit coupling.", "The remaining notes are on the crystal's structure and ground state.", "Nearly all the compounds of Ra from which the hull is built are copies of like elements' compounds, so a missing competing phase is likelier than usual.", "In our tests on compounds of Rh, Ir, Pd, Pt or Au with oxygen or a halogen, the gap in r²SCAN was typically 30 to 50% narrower than HSE06's, which may itself be too wide."], "structure": {"cell": {"a": 5.848, "c": 5.267}, "sites": [["Ra", "2c", "1/3", "2/3", 0.25], ["Pd", "2a", 0, 0, 0], ["O", "6h", 0.8491, 0.6982, 0.25]], "relaxed_in": "r²SCAN", "starting_structure": "a guess, made by putting other elements into another crystal's structure, with its cell estimated from like compounds, by learned potentials and a fit to DFT's volumes"}, "values": {"filled_shells": {"Pd 4d": {"electrons_per_atom": 7.9, "centre_eV": -3.98, "lower_mark_eV": -6.0, "upper_mark_eV": -0.8}, "O 2p": {"electrons_per_atom": 5.0, "centre_eV": -2.74, "lower_mark_eV": -5.6, "upper_mark_eV": -0.8}}, "shares_within_0.3_eV_of_the_valence_band_top_percent": {"O 2p": 65, "Pd 4d": 30, "Ra 6d": 2, "the rest": 3}, "shares_within_0.3_eV_of_the_conduction_band_bottom_percent": {"O 2p": 47, "Pd 4d": 41, "Ra 6d": 4, "the rest": 8}, "shares_of_the_highest_filled_state_percent": {"O 2p": 68, "Pd 4d": 26, "Ra 6d": 1, "the rest": 4}, "shares_of_the_lowest_empty_state_percent": {"O 2p": 43, "Pd 4d": 41, "Ra 6d": 6, "the rest": 9}}, "ground_state": {"method": "r²SCAN", "program": "our DFT code", "energy_above_hull_meV_per_atom": 0, "magnetic_order": "none"}, "run_times": {"this_property": ["Our DFT code, r²SCAN single point with density of states, 2 runs (10 atoms, 5×5×5 k-mesh, 11×11×11 k-mesh for the density of states): 5 to 12 s each on 16 vCPUs.", "Of these, the runs added for the analysis of the shells (methods run: r²SCAN) used 3.2 vCPU-minutes.", "Of these, the runs added for the analysis of the band edges (methods run: r²SCAN) used 80 vCPU-seconds.", "A calculation may also rest on runs that weren't added for it."]}}